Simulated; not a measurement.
{"formula": "SrSnTe2", "space_group": "P2_1/c", "property": "Bader charges", "method": {"name": "r²SCAN+rVV10, with Bader's analysis of the density", "program": "our DFT code", "known_error": "In our tests on over 100 crystals, our DFT code's and VASP's mean charges of an element differed by 0.01 e in the median, and by about 0.3 e at most, in perchlorates, where our DFT code's match a calculation with all the electrons."}, "notes": ["Sites are numbered by element in the order of the structure's list, and are given only where an element's atoms differ by 0.05 e or more.", "A Bader charge is not an oxidation state: in a salt it's usually smaller, and in an alloy it also counts how the atoms share the space.", "Our own script averages the atoms' charges, and gives any maximum of the density on a bond between two like atoms of a non-metal or metalloid to those atoms.", "The values leave out spin–orbit coupling.", "The remaining notes are on the crystal's structure and ground state.", "Without spin–orbit coupling, a narrow gap in r²SCAN+rVV10 of a compound of Sb, Te, Hg or Tl can be too wide as well as too narrow.", "With spin–orbit coupling a gap in r²SCAN+rVV10 is usually too narrow, so it needn't be nearer the real one than the gap without."], "caution": "The crystal's structure or ground state is in some doubt; see the notes after the results.", "structure": {"cell": {"a": 6.589, "b": 13.169, "c": 6.557, "beta": 89.88}, "sites": [["Sr", "4e", 0.0025, 0.1246, 0.2511], ["Sn", "4e", 0.5193, 0.639, 0.7658], ["Te", "4e", 0.023, 0.1259, 0.7503], ["Te", "4e", 0.4994, 0.6323, 0.235]], "relaxed_in": "r²SCAN+rVV10", "starting_structure": "a guess, made by putting other elements into a known structure and scaling its cell"}, "values": {"mean_charges_e": {"Sr": 1.48, "Sn": 0.68, "Te": -1.08}, "charges_of_unlike_sites_e": {"Te1": -1.2, "Te2": -0.95}, "mean_basin_volumes_Å3": {"Sr": 20.3, "Sn": 28.6, "Te": 46.6}}, "ground_state": {"method": "r²SCAN+rVV10", "program": "our DFT code", "energy_above_hull_meV_per_atom": 24, "magnetic_order": "none"}, "notes_on_the_results": {"notes": ["The remaining notes are on the crystal's structure and ground state.", "The crystal's relaxation moved far from the starting structure."]}, "run_times": {"this_property": ["Our DFT code, r²SCAN+rVV10 single point with Bader charges (16 atoms, 64 k-points): 27 s on 16 vCPUs (Intel Xeon)."]}}